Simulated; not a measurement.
{"formula": "Ta5Cu4Ge4", "space_group": "I4/m", "property": "orbital make-up of the electronic states", "method": {"name": "r²SCAN, with Löwdin's projections of the states", "program": "our DFT code", "known_error": "In our tests on 61 crystals, our DFT code and VASP agreed within 0.05 eV on a centre and 1 point on a share nine times in ten, but another choice of orbitals often changes a share by 10 to 60% of itself, and typically moves a centre by 0.1 eV, or by 0.3 for an early metal's d and 0.7 for a metal's p."}, "notes": ["Our DFT code projects the states on free atoms' orbitals, made orthogonal by Löwdin's method, and our own script averages over energy, so counts and shares are approximate.", "A shell's centre is the mean energy of the middle 80% of its filled states, over all its element's atoms, and its marks are the means around their 10% and 90% points. Its count includes its share of the bonds, so a formally empty shell has one too.", "Energies are from the Fermi level, and states are counted down to −12 eV, or −17 for Ta 5d, Ge 4s and Ge 4p. A shell may have gaps between its marks, so its centre is a mean and needn't be a level. Weight in a distant band can pull a mark far out, and the centre too.", "Densities of states are of both spins, and are converged to about 5%, except beside narrow peaks and in dips. Those at the Fermi level are averaged over about 0.1 eV, so beside a steep edge they take in its tail.", "The rest of the states lies in shells that aren't named, such as most elements' outer s, or in no orbital, as between the atoms. Most metals' empty p shells aren't projected on, so their neighbours' counts and shares take in part of that weight.", "These states are calculated without spin–orbit coupling, which would split Ta 5d."], "values": {"filled_shells": {"Ta 5d": {"electrons_per_atom": 4.2, "centre_eV": -2.63, "lower_mark_eV": -6.6, "upper_mark_eV": -0.7}, "Cu 3d": {"electrons_per_atom": 9.7, "centre_eV": -3.73, "lower_mark_eV": -5.1, "upper_mark_eV": -2.3}, "Ge 4s": {"electrons_per_atom": 1.3, "centre_eV": -10.19, "lower_mark_eV": -11.6, "upper_mark_eV": -5.4}, "Ge 4p": {"electrons_per_atom": 3.2, "centre_eV": -4.29, "lower_mark_eV": -6.8, "upper_mark_eV": -1.6}}, "states_at_the_fermi_level_per_eV_per_atom": 0.26, "mean_states_per_eV_per_atom_in_ranges_from_the_fermi_level": {"−1.5 to 0 eV": 0.47, "−0.3 to 0 eV": 0.29, "0 to 0.3 eV": 0.25, "0 to 1.5 eV": 0.34}, "shares_at_the_fermi_level_percent": {"Ta 5d": 71, "Ge 4p": 11, "Cu 3d": 9, "Ge 4s": 1, "the rest": 7}, "states_at_the_fermi_level_per_eV_per_atom_of_its_element": {"Ta 5d": 0.48, "Cu 3d": 0.076, "Ge 4s": 0.01, "Ge 4p": 0.091}}, "structure": {"cell": {"a": 10.25, "c": 3.664}, "sites": [["Ta", "2a", 0, 0, 0], ["Ta", "8h", 0.3052, 0.3726, 0], ["Cu", "8h", 0.1015, 0.5803, 0], ["Ge", "8h", 0.061, 0.2527, 0]], "relaxed_in": "r²SCAN", "starting_structure": "a guess, made by putting other elements into another crystal's structure, and relaxing or resizing it with learned potentials"}, "ground_state": {"method": "r²SCAN", "program": "our DFT code", "energy_above_hull_meV_per_atom": 0, "magnetic_order": "none"}, "notes_on_the_results": {"notes": ["Within 1.5 eV of the Fermi level the density of states, per eV and atom and averaged over about 0.1 eV, is highest (0.65) at −0.85 eV. Within 1.5 eV of the Fermi level it is lowest (0.20) at +0.35 eV."]}, "run_times": {"this_property": ["Our DFT code, r²SCAN single point with density of states (13 atoms, 10×10×10 k-mesh, 19×19×19 k-mesh for the density of states): 2.2 min on 16 vCPUs (AMD EPYC)."]}}